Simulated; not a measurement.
{"material": "F-43m TbNiSb(110) on F-43m GaSb(110)", "family": "junctions of semiconductors and insulators", "design": {"substrate": "GaSb", "film": "TbNiSb", "fit": 1}, "method": "One abrupt interface between two stoichiometric slabs in vacuum, at 0 K, with the film strained to the substrate. Indices are on the axes of each space group's standard setting. Each crystal was relaxed beforehand in r²SCAN+rVV10 in VASP. The learned potential PET-MAD ranked its faces and endings, and with D3 chose the arrangement, and but for magnetic metals and some other magnets set the film's thinning and inner displacements and each slab's far face, which DFT holds as they are. r²SCAN+rVV10 in our DFT code (PAW, 480 eV, dipole correction) relaxed up to 6 Å on each side of the interface, and the same atoms of each slab alone, for up to three pairs of endings. The values are those of the pair with the highest work of separation less the cost of its two cuts, which is the potential's less what the bare slabs gain in DFT. Band edges are those of the unstrained bulk crystals in HSE06, plus any spin–orbit shift from r²SCAN in VASP, lined up by the atoms' potentials in each slab's middle, and followed to the interface along any field there.", "check_against_measurements": {"summary": "The valence offsets were compared with published measurements on 103 pairs, whatever face was measured, and the conduction offsets on 40, many of them derived from measured gaps. They were 0.91 and 0.93 eV off (root mean square). Half of the valence offsets were within 0.38 eV, but 19 missed by over 1 eV, and the worst by 3.9 eV. Sorted afterwards, those with a face that is said to be made neutral by a partly filled plane, or with a warning of a field, did no better than predicting no change, and those with a gap of over 6 eV were about 1.2 eV off. The work and the dipole are unchecked. About a fifth of the library was added after this comparison: most of its magnets, ordered alloys and semimetals, every crystal of over 24 atoms, and those with Pr, Nd or a noble gas.", "properties": {"valence offset": {"bar": "missed, with a mean error in a change of 0.92 eV, against a bar of 0.35 and 1.76 for predicting no change", "least_change_taken_as_resolved": "0.95 eV"}, "conduction offset": {"bar": "missed, with a mean error in a change of 0.70 eV, against a bar of 0.35 and 1.42 for predicting no change", "least_change_taken_as_resolved": "0.95 eV"}}}, "known_limit": "Where our DFT code holds a lanthanide's 4f shell in the core, it uses pslibrary's PAW files with an added f projector. That projector was set by agreement with VASP, so a repeat in VASP isn't wholly independent. Our DFT code often warns that a k-mesh, which is shifted off Γ, lacks the crystal's symmetry. For 107 bulk crystals with that warning, the HSE06 gaps were within 0.1 eV of VASP's. Its effect on the slabs is untested.", "warnings": ["The 4f electrons of Tb are held in the core, as for a trivalent atom, by pslibrary's PAW files with an added f projector that was set by agreement with VASP.", "Nothing tests how far the two crystals would react in time, or whether this interface could be grown. Other faces, endings or oxygen contents can give very different values."], "substrate": {"formula": "GaSb", "space_group": "F-43m", "lattice_lengths_A": [6.11, 6.11, 6.11], "face": "(110)", "cells_in_the_ending": 1, "outer_planes_before_relaxing": "GaSb, GaSb at 2.2 Å", "on_the_relaxed_bare_face": "each element's outermost atom lies at a depth of 0.0 Å for Sb and 0.8 Å for Ga", "hse06_gap_eV": 0.61, "r2scan_rvv10_gap_without_spin_orbit_coupling_eV": 0.49, "spin_orbit_coupling_included": true, "bare_ionisation_energy_eV": 4.57, "bare_electron_affinity_eV": 3.95}, "film": {"formula": "TbNiSb", "space_group": "F-43m", "lattice_lengths_A": [6.316, 6.316, 6.316], "face": "(110)", "cells_in_the_ending": 1, "outer_planes_before_relaxing": "TbNiSb, TbNiSb at 2.2 Å", "on_the_relaxed_bare_face": "each element's outermost atom lies at a depth of 0.0 Å for Sb, 0.1 Å for Tb and 0.3 Å for Ni", "note": "The lattice lengths are the unstrained crystal's, and the bare levels the strained film's.", "hse06_gap_eV": 0.45, "r2scan_rvv10_gap_without_spin_orbit_coupling_eV": 0.43, "spin_orbit_coupling_included": true, "bare_ionisation_energy_eV": 3.8, "bare_electron_affinity_eV": 3.36}, "fit": "1 cell of TbNiSb(110) on 1 of GaSb(110), with [1-10] along [1-10], in 26.4 Å² and 52 atoms; the film is strained by −3.3% and −3.3% in the plane and +2.3% along its normal", "values": {"valence_offset_eV": 0.28, "conduction_offset_eV": 0.11, "work_of_separation_J_per_m2": 1.91, "shortest_distance_across_A": 2.63, "interface_dipole_eV": -0.48, "alignment": "between types I and II, as the two conduction edges are nearly level"}, "standard_errors": {}, "definitions": {"valence_offset_eV": "The film's valence edge less the substrate's.", "conduction_offset_eV": "The film's conduction edge less the substrate's.", "work_of_separation_J_per_m2": "The energy to part the interface into two relaxed slabs, with the film still strained.", "shortest_distance_across_A": "The shortest distance between an atom of the substrate and one of the film.", "interface_dipole_eV": "How far joining raises the film's levels against the substrate's, from where a common vacuum level puts them."}, "search": ["the learned potential PET-MAD, with D3's dispersion, relaxed 32 placings, and has a work of separation of 1.86 J/m² for this one", "GaSb ends, before relaxing and in one cell of its face, in GaSb, GaSb at 2.2 Å", "TbNiSb ends, before relaxing and in one cell of its face, in TbNiSb, TbNiSb at 2.2 Å", "the potential has no spin, and was given Y in place of Tb"], "other_endings": [], "bonding": "shortest distance across 2.63 Å (Ni–Sb, the film's atom first); contacts within 1.17 times their covalent radii and 0.7 Å of both atoms' shortest: Ni–Sb 3.8 per nm² at 2.63 Å, Sb–Ga 3.8 per nm² at 2.75 Å, Tb–Ga 3.8 per nm² at 2.89 Å, Tb–Sb 7.6 per nm² at 3.13 Å", "structure": {"cell_A": [[4.32, 0.0, 0.0], [0.0, 6.11, 0.0], [0.0, 0.0, 60.48]], "symbols": "Ga Sb Ga Sb Ga Sb Ga Sb Ga Sb Ga Sb Ga Sb Ga Sb Ga Sb Ga Sb Ga Sb Tb Ni Sb Tb Ni Sb Tb Ni Sb Tb Ni Sb Tb Ni Sb Tb Ni Sb Tb Ni Sb Tb Ni Sb Tb Ni Sb Tb Ni Sb", "substrate_atoms": 22, "positions_from_the_learned_potential_A": [[4.31, 0.46, 8.65], [2.15, 1.74, 7.87], [2.16, 3.03, 10.2], [0.0, 4.57, 10.33], [0.0, 0.01, 12.48], [2.16, 1.55, 12.44], [2.16, 3.05, 14.62], [0.0, 4.58, 14.62], [0.0, 0.0, 16.78], [2.16, 1.53, 16.78], [2.16, 3.05, 18.94], [0.0, 4.58, 18.94], [0.0, 0.0, 21.1], [2.16, 1.53, 21.1], [2.16, 3.05, 23.26], [0.0, 4.58, 23.26], [4.32, 0.01, 25.4], [2.15, 1.53, 25.43], [2.15, 3.04, 27.59], [4.31, 4.56, 27.53], [4.31, 6.04, 29.66], [2.15, 1.64, 29.82], [2.15, 4.59, 52.56], [4.31, 0.13, 52.35], [2.15, 1.55, 52.61], [4.31, 1.58, 50.24], [2.15, 3.15, 50.25], [4.31, 4.64, 50.26], [2.15, 4.62, 47.97], [4.31, 0.07, 47.97], [2.15, 1.59, 47.97], [4.31, 1.57, 45.69], [2.15, 3.13, 45.69], [4.31, 4.65, 45.69], [2.15, 4.62, 43.4], [4.31, 0.07, 43.4], [2.15, 1.59, 43.4], [4.31, 1.57, 41.12], [2.15, 3.13, 41.12], [4.31, 4.65, 41.12], [2.15, 4.62, 38.83], [4.31, 0.07, 38.83], [2.15, 1.59, 38.83], [4.31, 1.57, 36.57], [2.15, 3.13, 36.56], [4.31, 4.65, 36.56], [2.15, 4.63, 34.26], [4.31, 0.07, 34.32], [2.15, 1.6, 34.31], [4.31, 1.54, 32.08], [2.15, 3.12, 31.99], [4.31, 4.58, 31.99]], "relaxed_positions_A": [[4.31, 0.46, 8.65], [2.15, 1.74, 7.87], [2.16, 3.03, 10.2], [0.0, 4.57, 10.33], [0.0, 0.01, 12.48], [2.16, 1.55, 12.44], [2.16, 3.05, 14.62], [0.0, 4.58, 14.62], [0.0, 0.0, 16.78], [2.16, 1.53, 16.78], [2.16, 3.05, 18.94], [0.0, 4.58, 18.94], [0.0, 0.0, 21.1], [2.16, 1.53, 21.1], [2.16, 3.05, 23.26], [0.0, 4.58, 23.26], [4.32, 0.01, 25.41], [2.16, 1.53, 25.42], [2.16, 3.04, 27.59], [4.32, 4.56, 27.54], [4.31, 6.05, 29.67], [2.15, 1.66, 29.82], [2.15, 4.58, 52.59], [4.31, 0.13, 52.38], [2.15, 1.54, 52.64], [4.31, 1.57, 50.27], [2.15, 3.15, 50.28], [4.31, 4.63, 50.29], [2.15, 4.62, 48.0], [4.31, 0.07, 48.0], [2.15, 1.59, 48.0], [4.31, 1.56, 45.72], [2.15, 3.12, 45.72], [4.31, 4.64, 45.72], [2.15, 4.62, 43.43], [4.31, 0.07, 43.43], [2.15, 1.59, 43.43], [4.31, 1.56, 41.15], [2.15, 3.12, 41.15], [4.31, 4.64, 41.15], [2.15, 4.62, 38.86], [4.31, 0.07, 38.86], [2.15, 1.59, 38.86], [4.31, 1.57, 36.59], [2.15, 3.13, 36.58], [4.31, 4.64, 36.58], [2.15, 4.63, 34.28], [4.31, 0.07, 34.32], [2.15, 1.59, 34.32], [4.31, 1.53, 32.08], [2.15, 3.09, 32.03], [4.31, 4.57, 31.99]], "largest_force_eV_per_A": 0.024}, "notes_on_the_results": {"warnings": ["In the slab of TbNiSb, the elements' potentials have shifted from the bulk's by amounts that differ by 0.28 eV, and their mean places its edges."]}, "run_times": ["structure search with the learned potential PET-MAD and D3 (52 atoms): 95 s on 16 vCPUs (AMD EPYC).", "r²SCAN+rVV10 potentials and edges of a bulk crystal in our DFT code, 2 runs (2 to 3 atoms): 4 to 6 s each on 16 vCPUs (AMD EPYC).", "HSE06 band edges of a bulk crystal in our DFT code (2 atoms): 8 s on 16 vCPUs (AMD EPYC).", "HSE06 band edges of a bulk crystal in our DFT code (3 atoms): 18 s on 16 vCPUs (AMD EPYC).", "r²SCAN+rVV10 relaxation of a slab in our DFT code, 3 runs (22 to 52 atoms): 35 to 201 s each on 16 vCPUs (AMD EPYC, Intel Xeon).", "r²SCAN+rVV10 single point of a slab in our DFT code, 3 runs (22 to 52 atoms): 34 to 148 s each on 16 vCPUs (Intel Xeon)."]}